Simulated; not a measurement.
{"step": "SiHCH3* → CH3* + SiH*", "face": "CoSi(100)", "method": "r²SCAN+rVV10 single points in two plane-wave PAW programs, our DFT code and VASP 6.6.1 (at 600 eV, mostly on its GW or hard potentials, with real-space projectors and from a rough start in RPBE), on a saddle and the minima on its two sides, as rev-vdW-DF2 made them from a learned potential's path. They share the slab of 96 atoms, the k-mesh and the smearing. Both values are without spin, so that they can be compared. rev-vdW-DF2 found no moment at the saddle, though r²SCAN may have a lower, magnetic state. The minima needn't be the lowest states of the reactants and products, and a star marks what is adsorbed. This tests the programs, and says nothing of the functional's own error.", "bonded": {"before": "Si to 2 Co and 2 Si", "top": "C to 1 Co; Si to 3 Co and 1 Si", "after": "C to 1 Co and 1 Si; Si to 2 Co and 2 Si"}, "top_above_the_minimum_before_it_eV": {"our DFT code": 0.555, "VASP": 0.556, "difference": "0.001 eV, 0.2% of their mean size"}, "top_above_the_minimum_after_it_eV": {"our DFT code": 0.12, "VASP": 0.117, "difference": "0.003 eV, 2.5% of their mean size"}, "run_times": ["r²SCAN+rVV10 single point on a slab in our DFT code, with a search for lower electronic states, 3 runs (102 atoms): 218 to 254 s each on 16 vCPUs (AMD EPYC)."]}